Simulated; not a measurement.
{"material": "F-43m GaAs(110) on Fddd InOF(100)", "family": "junctions of semiconductors and insulators", "design": {"substrate": "InOF", "film": "GaAs", "fit": 1}, "method": "One abrupt interface between two stoichiometric slabs in vacuum, at 0 K, with the film strained to the substrate. Indices are on the axes of each space group's standard setting. Each crystal was relaxed beforehand in r²SCAN+rVV10 in VASP. The learned potential PET-MAD ranked its faces and endings, and with D3 chose the arrangement, and but for magnetic metals and some other magnets set the film's thinning and inner displacements and each slab's far face, which DFT holds as they are. r²SCAN+rVV10 in our DFT code (PAW, 480 eV, dipole correction) relaxed up to 6 Å on each side of the interface, and the same atoms of each slab alone, for up to three pairs of endings. The values are those of the pair with the highest work of separation less the cost of its two cuts, which is the potential's less what the bare slabs gain in DFT. Band edges are those of the unstrained bulk crystals in HSE06, plus any spin–orbit shift from r²SCAN in VASP, lined up by the atoms' potentials in each slab's middle, and followed to the interface along any field there.", "check_against_measurements": {"summary": "The valence offsets were compared with published measurements on 103 pairs, whatever face was measured, and the conduction offsets on 40, many of them derived from measured gaps. They were 0.91 and 0.93 eV off (root mean square). Half of the valence offsets were within 0.38 eV, but 19 missed by over 1 eV, and the worst by 3.9 eV. Sorted afterwards, those with a face that is said to be made neutral by a partly filled plane, or with a warning of a field, did no better than predicting no change, and those with a gap of over 6 eV were about 1.2 eV off. The work and the dipole are unchecked. About a fifth of the library was added after this comparison: most of its magnets, ordered alloys and semimetals, every crystal of over 24 atoms, and those with Pr, Nd or a noble gas.", "properties": {"valence offset": {"bar": "missed, with a mean error in a change of 0.92 eV, against a bar of 0.35 and 1.76 for predicting no change", "least_change_taken_as_resolved": "0.95 eV"}, "conduction offset": {"bar": "missed, with a mean error in a change of 0.70 eV, against a bar of 0.35 and 1.42 for predicting no change", "least_change_taken_as_resolved": "0.95 eV"}}}, "known_limit": "Our DFT code often warns that a k-mesh, which is shifted off Γ, lacks the crystal's symmetry. For 107 bulk crystals with that warning, the HSE06 gaps were within 0.1 eV of VASP's. Its effect on the slabs is untested.", "warnings": ["Nothing tests how far the two crystals would react in time, or whether this interface could be grown. Other faces, endings or oxygen contents can give very different values."], "caution": "Some of these results are doubtful; see the notes after them.", "substrate": {"formula": "InOF", "space_group": "Fddd", "lattice_lengths_A": [7.045, 8.39, 10.218], "face": "(100)", "cells_in_the_ending": 1, "outer_planes_before_relaxing": "F, In₂O₂ at 0.9 Å, F₂ at 1.8 Å, In₂O₂ at 2.6 Å (the cut goes through a plane of F₂, and leaves it partly filled, with F)", "on_the_relaxed_bare_face": "each element's outermost atom lies at a depth of 0.0 Å for F, 1.5 Å for O and 1.5 Å for In", "hse06_gap_eV": 3.14, "r2scan_rvv10_gap_without_spin_orbit_coupling_eV": 2.12, "spin_orbit_coupling_included": true, "bare_ionisation_energy_eV": 9.39, "bare_electron_affinity_eV": 6.25}, "film": {"formula": "GaAs", "space_group": "F-43m", "lattice_lengths_A": [5.65, 5.65, 5.65], "face": "(110)", "cells_in_the_ending": 1, "outer_planes_before_relaxing": "GaAs, GaAs at 2.0 Å", "on_the_relaxed_bare_face": "each element's outermost atom lies at a depth of 0.0 Å for As and 0.7 Å for Ga", "note": "The lattice lengths are the unstrained crystal's, and the bare levels the strained film's.", "hse06_gap_eV": 1.31, "r2scan_rvv10_gap_without_spin_orbit_coupling_eV": 1.02, "spin_orbit_coupling_included": true, "bare_ionisation_energy_eV": 5.12, "bare_electron_affinity_eV": 3.82}, "fit": "4 cells of GaAs(110) on 2 of InOF(100), with [1-12] along [01-1], in 85.7 Å² and 228 atoms; the film is strained by −0.1% and −4.9% in the plane and +2.0% along its normal", "values": {"valence_offset_eV": 3.14, "conduction_offset_eV": 1.3, "work_of_separation_J_per_m2": 1.09, "shortest_distance_across_A": 1.88, "interface_dipole_eV": -1.13, "alignment": "staggered (type II), with the lower conduction edge in InOF and the higher valence edge in GaAs"}, "standard_errors": {"valence_offset_eV": 0.2, "conduction_offset_eV": 0.2, "interface_dipole_eV": 0.2}, "definitions": {"valence_offset_eV": "The film's valence edge less the substrate's.", "conduction_offset_eV": "The film's conduction edge less the substrate's.", "work_of_separation_J_per_m2": "The energy to part the interface into two relaxed slabs, with the film still strained.", "shortest_distance_across_A": "The shortest distance between an atom of the substrate and one of the film.", "interface_dipole_eV": "How far joining raises the film's levels against the substrate's, from where a common vacuum level puts them.", "standard_errors": "Rough allowances for tied endings, a field in a slab, charge in r²SCAN's bands or a semimetal's gap on the k-mesh. They aren't statistical, and leave out the method's own error."}, "search": ["the learned potential PET-MAD, with D3's dispersion, relaxed 32 placings, and has a work of separation of 1.12 J/m² for this one", "InOF ends, before relaxing and in one cell of its face, in F, In₂O₂ at 0.9 Å, F₂ at 1.8 Å, In₂O₂ at 2.6 Å (the cut goes through a plane of F₂, and leaves it partly filled, with F)", "GaAs ends, before relaxing and in one cell of its face, in GaAs, GaAs at 2.0 Å"], "other_endings": [], "bonding": "shortest distance across 1.88 Å (Ga–F, the film's atom first); contacts within 1.17 times their covalent radii and 0.7 Å of both atoms' shortest: Ga–F 2.3 per nm² at 1.88–1.93 Å, Ga–O 1.2 per nm² at 1.96 Å, As–In 3.5 per nm² at 2.63–2.88 Å", "structure": {"cell_A": [[6.611, 0.0, 0.0], [-2.573, 12.969, 0.0], [0.0, 0.0, 57.6]], "symbols": "F In In O O F F In In O O F F In In O O F F In In O O F F In In O O F F In In O O F F In In O O F F In In O O F F In In O O F F In In O O F F In In O O F F In In O O F F In In O O F F In In O O F F In In O O F F In In O O F F In In O O F F In In O O F F In In O O F F In In O O F F In In O O F F In In O O F Ga As Ga As Ga As Ga As Ga As Ga As Ga As Ga As Ga As Ga As Ga As Ga As Ga As Ga As Ga As Ga As Ga As Ga As Ga As Ga As Ga As Ga As Ga As Ga As Ga As Ga As Ga As Ga As Ga As Ga As Ga As Ga As Ga As Ga As Ga As Ga As Ga As Ga As Ga As Ga As Ga As Ga As Ga As Ga As Ga As Ga As Ga As Ga As", "substrate_atoms": 132, "positions_from_the_learned_potential_A": [[-0.12, 7.36, 6.66], [1.62, 1.99, 8.2], [3.78, 4.22, 8.66], [3.8, 2.24, 8.18], [1.71, 4.08, 8.3], [-0.97, 5.09, 8.78], [-0.24, 1.67, 9.21], [4.41, 1.28, 9.93], [0.89, 5.17, 9.9], [2.24, 0.85, 9.95], [3.12, 5.63, 10.04], [4.42, 3.37, 10.7], [1.04, 3.31, 10.95], [4.23, 5.27, 11.84], [1.07, 1.32, 11.69], [-0.24, 5.61, 11.71], [5.53, 0.95, 11.74], [3.0, 1.72, 12.56], [2.34, 4.92, 12.68], [0.42, 4.54, 13.5], [4.9, 1.94, 13.5], [4.89, 4.13, 13.5], [0.44, 2.36, 13.5], [1.65, 0.0, 14.38], [4.96, 0.0, 14.38], [1.6, 1.94, 15.26], [3.73, 4.54, 15.26], [3.74, 2.36, 15.26], [1.58, 4.13, 15.26], [5.65, 4.86, 16.14], [-0.32, 1.62, 16.14], [4.37, 1.3, 17.02], [0.95, 5.19, 17.02], [2.23, 0.89, 17.02], [3.1, 5.6, 17.02], [4.31, 3.24, 17.9], [1.01, 3.24, 17.9], [4.26, 5.19, 18.78], [1.07, 1.3, 18.78], [-0.21, 5.6, 18.78], [5.53, 0.89, 18.78], [2.98, 1.62, 19.66], [2.34, 4.86, 19.66], [0.42, 4.54, 20.54], [4.9, 1.94, 20.54], [4.89, 4.13, 20.54], [0.44, 2.36, 20.54], [0.34, 6.42, 21.58], [5.0, 0.05, 21.6], [1.63, 1.9, 22.27], [3.61, 4.54, 22.15], [3.73, 2.33, 22.33], [1.51, 4.07, 22.29], [5.47, 4.67, 23.27], [-0.25, 1.81, 23.26], [4.46, 1.27, 24.07], [0.88, 5.22, 23.97], [2.27, 0.82, 24.11], [2.97, 5.59, 23.88], [4.13, 3.07, 25.14], [1.27, 3.38, 25.04], [4.39, 5.12, 25.33], [1.09, 1.43, 25.72], [-0.25, 5.61, 25.65], [5.74, 0.86, 25.74], [3.51, 4.81, 27.22], [1.17, 0.88, 6.66], [0.34, 8.47, 8.2], [2.49, 10.7, 8.66], [2.51, 8.72, 8.18], [0.42, 10.56, 8.3], [-2.26, 11.57, 8.78], [-1.53, 8.16, 9.21], [3.12, 7.76, 9.93], [-0.39, 11.65, 9.9], [0.95, 7.33, 9.95], [1.83, 12.12, 10.04], [3.13, 9.86, 10.7], [-0.24, 9.79, 10.95], [2.95, 11.75, 11.84], [-0.21, 7.8, 11.69], [-1.52, 12.09, 11.71], [4.24, 7.43, 11.74], [1.71, 8.21, 12.56], [1.05, 11.41, 12.68], [-0.86, 11.02, 13.5], [3.62, 8.43, 13.5], [3.6, 10.61, 13.5], [-0.85, 8.84, 13.5], [0.37, 6.48, 14.38], [3.67, 6.48, 14.38], [0.31, 8.43, 15.26], [2.44, 11.02, 15.26], [2.46, 8.84, 15.26], [0.3, 10.61, 15.26], [-2.25, 11.35, 16.14], [-1.61, 8.11, 16.14], [3.08, 7.78, 17.02], [-0.33, 11.67, 17.02], [0.94, 7.37, 17.02], [1.81, 12.08, 17.02], [3.03, 9.73, 17.9], [-0.28, 9.73, 17.9], [2.97, 11.67, 18.78], [-0.22, 7.78, 18.78], [-1.49, 12.08, 18.78], [4.24, 7.37, 18.78], [1.7, 8.11, 19.66], [1.05, 11.35, 19.66], [-0.86, 11.02, 20.54], [3.62, 8.43, 20.54], [3.6, 10.61, 20.54], [-0.85, 8.84, 20.54], [-1.06, 12.91, 21.51], [3.78, 6.54, 21.46], [0.31, 8.45, 22.26], [2.45, 11.04, 22.34], [2.46, 8.89, 22.31], [0.27, 10.64, 22.37], [4.3, 11.45, 23.61], [-1.58, 8.39, 23.29], [3.03, 7.84, 24.06], [-0.28, 11.61, 24.21], [0.91, 7.46, 24.04], [1.82, 12.04, 24.17], [3.01, 9.71, 25.16], [-0.12, 9.8, 25.3], [3.2, 11.71, 25.83], [-0.45, 7.76, 25.65], [-1.26, 12.06, 26.24], [4.16, 7.23, 25.64], [1.27, 7.88, 26.94], [3.58, 2.52, 50.26], [3.38, 4.82, 50.94], [4.24, 5.51, 48.73], [2.19, 1.46, 48.6], [3.25, 2.29, 46.57], [3.22, 4.72, 46.62], [4.25, 5.51, 44.56], [2.19, 1.45, 44.56], [3.24, 2.27, 42.52], [3.2, 4.7, 42.52], [4.25, 5.51, 40.48], [2.19, 1.45, 40.48], [3.24, 2.27, 38.45], [3.2, 4.7, 38.45], [4.25, 5.51, 36.41], [2.19, 1.45, 36.41], [3.24, 2.27, 34.37], [3.2, 4.7, 34.37], [4.3, 5.54, 32.4], [2.19, 1.45, 32.3], [3.26, 2.35, 30.26], [3.24, 4.75, 30.41], [4.55, 5.62, 28.6], [2.31, 1.5, 28.09], [3.3, 12.24, 50.26], [5.68, 1.58, 50.94], [-0.08, 2.27, 48.73], [1.91, 11.19, 48.6], [2.97, 12.01, 46.57], [5.51, 1.47, 46.62], [-0.06, 2.27, 44.56], [1.91, 11.18, 44.56], [2.96, 12.0, 42.52], [5.5, 1.45, 42.52], [-0.06, 2.27, 40.48], [1.91, 11.18, 40.48], [2.96, 12.0, 38.45], [5.5, 1.45, 38.45], [-0.06, 2.27, 36.41], [1.91, 11.18, 36.41], [2.96, 12.0, 34.37], [5.5, 1.45, 34.37], [-0.08, 2.25, 32.34], [1.91, 11.18, 32.3], [2.92, 11.89, 30.16], [5.44, 1.37, 30.33], [0.22, 2.52, 28.77], [1.88, 11.11, 28.06], [-1.02, 9.0, 50.26], [-1.21, 11.31, 50.94], [-0.36, 11.99, 48.73], [4.21, 7.94, 48.6], [-1.34, 8.77, 46.57], [-1.37, 11.2, 46.62], [-0.34, 12.0, 44.56], [4.21, 7.94, 44.56], [-1.35, 8.75, 42.52], [-1.39, 11.18, 42.52], [-0.34, 12.0, 40.48], [4.21, 7.94, 40.48], [-1.35, 8.75, 38.45], [-1.39, 11.18, 38.45], [-0.34, 12.0, 36.41], [4.21, 7.94, 36.41], [-1.35, 8.75, 34.37], [-1.39, 11.18, 34.37], [-0.37, 11.98, 32.24], [4.26, 7.96, 32.35], [-1.28, 8.76, 30.29], [-1.39, 11.19, 30.14], [-0.41, 12.04, 27.97], [4.53, 8.01, 28.17], [1.28, 5.76, 50.26], [1.09, 8.07, 50.94], [1.94, 8.75, 48.73], [-0.11, 4.7, 48.6], [0.95, 5.53, 46.57], [0.92, 7.96, 46.62], [1.95, 8.75, 44.56], [-0.1, 4.7, 44.56], [0.94, 5.51, 42.52], [0.9, 7.94, 42.52], [1.95, 8.75, 40.48], [-0.1, 4.7, 40.48], [0.94, 5.51, 38.45], [0.9, 7.94, 38.45], [1.95, 8.75, 36.41], [-0.1, 4.7, 36.41], [0.94, 5.51, 34.37], [0.9, 7.94, 34.37], [1.99, 8.75, 32.34], [-0.08, 4.68, 32.37], [0.96, 5.5, 30.31], [0.99, 7.93, 30.32], [2.23, 8.69, 28.34], [0.17, 4.79, 28.15]], "relaxed_positions_A": [[-0.12, 7.36, 6.66], [1.62, 1.99, 8.2], [3.78, 4.22, 8.66], [3.8, 2.24, 8.18], [1.71, 4.08, 8.3], [-0.97, 5.09, 8.78], [-0.24, 1.67, 9.21], [4.41, 1.28, 9.93], [0.89, 5.17, 9.9], [2.24, 0.85, 9.95], [3.12, 5.63, 10.04], [4.42, 3.37, 10.7], [1.04, 3.31, 10.95], [4.23, 5.27, 11.84], [1.07, 1.32, 11.69], [-0.24, 5.61, 11.71], [5.53, 0.95, 11.74], [3.0, 1.72, 12.56], [2.34, 4.92, 12.68], [0.42, 4.54, 13.5], [4.9, 1.94, 13.5], [4.89, 4.13, 13.5], [0.44, 2.36, 13.5], [1.65, 0.0, 14.38], [4.96, 0.0, 14.38], [1.6, 1.94, 15.26], [3.73, 4.54, 15.26], [3.74, 2.36, 15.26], [1.58, 4.13, 15.26], [5.65, 4.86, 16.14], [-0.32, 1.62, 16.14], [4.37, 1.3, 17.02], [0.95, 5.19, 17.02], [2.23, 0.89, 17.02], [3.1, 5.6, 17.02], [4.31, 3.24, 17.9], [1.01, 3.24, 17.9], [4.26, 5.19, 18.78], [1.07, 1.3, 18.78], [-0.21, 5.6, 18.78], [5.53, 0.89, 18.78], [2.98, 1.62, 19.66], [2.34, 4.86, 19.66], [0.42, 4.54, 20.54], [4.9, 1.94, 20.54], [4.89, 4.13, 20.54], [0.44, 2.36, 20.54], [0.31, 6.44, 21.53], [4.97, 0.01, 21.49], [1.6, 1.9, 22.31], [3.6, 4.52, 22.17], [3.71, 2.33, 22.3], [1.5, 4.08, 22.27], [5.47, 4.69, 23.24], [-0.33, 1.79, 23.13], [4.44, 1.29, 24.08], [0.87, 5.24, 23.98], [2.24, 0.83, 24.1], [2.95, 5.61, 23.86], [4.05, 3.11, 25.07], [1.2, 3.33, 24.93], [4.36, 5.16, 25.34], [1.13, 1.44, 25.79], [-0.27, 5.61, 25.64], [5.76, 0.89, 25.7], [3.52, 4.81, 27.22], [1.17, 0.88, 6.66], [0.34, 8.47, 8.2], [2.49, 10.7, 8.66], [2.51, 8.72, 8.18], [0.42, 10.56, 8.3], [-2.26, 11.57, 8.78], [-1.53, 8.16, 9.21], [3.12, 7.76, 9.93], [-0.39, 11.65, 9.9], [0.95, 7.33, 9.95], [1.83, 12.12, 10.04], [3.13, 9.86, 10.7], [-0.24, 9.79, 10.95], [2.95, 11.75, 11.84], [-0.21, 7.8, 11.69], [-1.52, 12.09, 11.71], [4.24, 7.43, 11.74], [1.71, 8.21, 12.56], [1.05, 11.41, 12.68], [-0.86, 11.02, 13.5], [3.62, 8.43, 13.5], [3.6, 10.61, 13.5], [-0.85, 8.84, 13.5], [0.37, 6.48, 14.38], [3.67, 6.48, 14.38], [0.31, 8.43, 15.26], [2.44, 11.02, 15.26], [2.46, 8.84, 15.26], [0.3, 10.61, 15.26], [-2.25, 11.35, 16.14], [-1.61, 8.11, 16.14], [3.08, 7.78, 17.02], [-0.33, 11.67, 17.02], [0.94, 7.37, 17.02], [1.81, 12.08, 17.02], [3.03, 9.73, 17.9], [-0.28, 9.73, 17.9], [2.97, 11.67, 18.78], [-0.22, 7.78, 18.78], [-1.49, 12.08, 18.78], [4.24, 7.37, 18.78], [1.7, 8.11, 19.66], [1.05, 11.35, 19.66], [-0.86, 11.02, 20.54], [3.62, 8.43, 20.54], [3.6, 10.61, 20.54], [-0.85, 8.84, 20.54], [-1.05, 12.95, 21.42], [3.76, 6.5, 21.37], [0.27, 8.47, 22.31], [2.45, 11.04, 22.37], [2.41, 8.88, 22.27], [0.26, 10.66, 22.36], [4.3, 11.49, 23.52], [-1.69, 8.41, 23.13], [2.99, 7.87, 24.06], [-0.3, 11.63, 24.23], [0.87, 7.47, 24.06], [1.8, 12.07, 24.17], [2.99, 9.77, 25.05], [-0.13, 9.77, 25.21], [3.18, 11.74, 25.86], [-0.44, 7.75, 25.79], [-1.26, 12.04, 26.23], [4.17, 7.26, 25.57], [1.38, 7.85, 26.9], [3.64, 2.49, 50.28], [3.45, 4.8, 50.95], [4.3, 5.49, 48.74], [2.26, 1.44, 48.62], [3.32, 2.26, 46.59], [3.28, 4.7, 46.63], [4.32, 5.49, 44.57], [2.26, 1.43, 44.57], [3.31, 2.25, 42.54], [3.27, 4.67, 42.54], [4.32, 5.49, 40.5], [2.26, 1.43, 40.5], [3.31, 2.25, 38.46], [3.27, 4.67, 38.46], [4.32, 5.49, 36.42], [2.26, 1.43, 36.42], [3.31, 2.25, 34.38], [3.27, 4.67, 34.38], [4.36, 5.53, 32.42], [2.24, 1.43, 32.31], [3.32, 2.34, 30.32], [3.29, 4.73, 30.43], [4.61, 5.57, 28.62], [2.37, 1.5, 28.1], [3.36, 12.22, 50.28], [5.75, 1.56, 50.95], [-0.01, 2.24, 48.74], [1.98, 11.17, 48.62], [3.04, 11.99, 46.59], [5.58, 1.45, 46.63], [0.0, 2.25, 44.57], [1.98, 11.16, 44.57], [3.03, 11.97, 42.54], [5.56, 1.43, 42.54], [0.0, 2.25, 40.5], [1.98, 11.16, 40.5], [3.03, 11.97, 38.46], [5.56, 1.43, 38.46], [0.0, 2.25, 36.42], [1.98, 11.16, 36.42], [3.03, 11.97, 34.38], [5.56, 1.43, 34.38], [-0.03, 2.24, 32.36], [1.96, 11.15, 32.31], [2.95, 11.86, 30.18], [5.49, 1.33, 30.35], [0.25, 2.5, 28.81], [1.89, 11.08, 28.06], [-0.95, 8.98, 50.28], [-1.14, 11.29, 50.95], [-0.29, 11.97, 48.74], [4.28, 7.92, 48.62], [-1.28, 8.75, 46.59], [-1.31, 11.18, 46.63], [-0.28, 11.97, 44.57], [4.28, 7.92, 44.57], [-1.28, 8.73, 42.54], [-1.32, 11.16, 42.54], [-0.28, 11.97, 40.5], [4.28, 7.92, 40.5], [-1.28, 8.73, 38.46], [-1.32, 11.16, 38.46], [-0.28, 11.97, 36.42], [4.28, 7.92, 36.42], [-1.28, 8.73, 34.38], [-1.32, 11.16, 34.38], [-0.32, 11.97, 32.27], [4.33, 7.95, 32.34], [-1.2, 8.75, 30.29], [-1.34, 11.17, 30.15], [-0.41, 12.04, 27.99], [4.6, 7.97, 28.19], [1.35, 5.74, 50.28], [1.15, 8.04, 50.95], [2.01, 8.73, 48.74], [-0.04, 4.68, 48.62], [1.02, 5.51, 46.59], [0.99, 7.94, 46.63], [2.02, 8.73, 44.57], [-0.04, 4.67, 44.57], [1.01, 5.49, 42.54], [0.97, 7.92, 42.54], [2.02, 8.73, 40.5], [-0.04, 4.67, 40.5], [1.01, 5.49, 38.46], [0.97, 7.92, 38.46], [2.02, 8.73, 36.42], [-0.04, 4.67, 36.42], [1.01, 5.49, 34.38], [0.97, 7.92, 34.38], [2.06, 8.73, 32.36], [-0.02, 4.67, 32.37], [1.0, 5.47, 30.31], [1.07, 7.91, 30.32], [2.3, 8.67, 28.33], [0.23, 4.76, 28.14]], "largest_force_eV_per_A": 0.027}, "notes_on_the_results": {"warnings": ["InOF's bare levels, and so the dipole, are those of its partly filled plane, and may be far from a real surface's. So may the line-up, where the crystals hardly bond.", "In r²SCAN's narrower gaps the two crystals' bands overlap, so charge that passes between them may make the offsets too small.", "The joined cell has rearranged, moving an atom of F in InOF by 3.5 Å, and another search could end elsewhere."]}, "run_times": ["structure search with the learned potential PET-MAD and D3 (228 atoms): 701 s on 16 vCPUs (AMD EPYC).", "r²SCAN+rVV10 potentials and edges of a bulk crystal in our DFT code, 2 runs (2 to 12 atoms): 9 to 18 s each on 16 vCPUs (AMD EPYC, Intel Xeon).", "HSE06 band edges of a bulk crystal in our DFT code, 2 runs (2 to 12 atoms): 10 to 11 s each on 16 vCPUs (AMD EPYC, Intel Xeon).", "r²SCAN+rVV10 relaxation of a slab in our DFT code, 3 runs (96 to 228 atoms): 173 to 1,148 s each on 16 vCPUs (Intel Xeon).", "r²SCAN+rVV10 single point of a slab in our DFT code, 3 runs (96 to 228 atoms): 127 to 531 s each on 16 vCPUs (Intel Xeon)."]}